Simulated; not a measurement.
{"reaction": "Ni(CH2CHCH2)Cp + TiCl4 → NiCpCl + Ti(CH2CHCH2)Cl3", "what": "Exchange of ligands in the gas: CH2CHCH2 on Ni changes places with Cl on the Ti of TiCl4.", "abbreviations": {"Cp": "cyclopentadienyl, C5H5", "CH2CHCH2": "allyl"}, "about": "One reaction of two uncharged molecules in the gas. The first is a precursor for atomic layer or chemical vapour deposition, a fragment of one or the product of its earlier exchanges, and the other a co-reactant, etchant, by-product or radical that it may meet. Such reactions run where doses overlap, and are only analogues of those on a surface. The reaction was listed by rule, so the same pair may react faster in another way, and its molecules may never have been made. Each is taken as a monomer, though some, such as BH3 and many of Al's, dimerise. Formulas show which atoms are joined, and no multiple bonds.", "method": {"program": "PySCF 2.15.1, in Gaussian basis sets with density fitting. Elements beyond Kr have scalar-relativistic core potentials, and lighter ones no relativity.", "search": "The learned potential OrbMol-v2 searched each molecule's shapes, conformers and spins. It sought the path from random guesses with the bonds half made, and by drawing the free molecules together, and followed each saddle down on both sides. Isomers of one complex are taken to interconvert freely.", "structures": "The lowest few forms of each molecule and the lowest path's saddles were relaxed in ωB97X-D3(BJ), in def2-TZVP with def2-SVP on C and H. So were that path's intermediates, and the reactants' complex and the deepest one where the potential binds them by over 34 kJ/mol, in one whole spin. That functional also gave the harmonic vibrations (by finite differences), the dipoles, the Mayer bond orders and the Hirshfeld charges, whose free atoms are spherical, spin-restricted Hartree–Fock ones.", "energies": "Single points on those structures in def2-TZVPD, with no counterpoise correction. ωB97M-V is the main method, and each molecule has the spin that is lowest in it. Open shells are unrestricted, and so is a singlet saddle, pair's complex or molecule with a partly filled d shell, where ωB97X-D3(BJ) finds that lower. Those states were tested for stability only in that functional, from which the others start. The d⁰ molecules of Cr, Ru and Os were tested too, unless a doubt says otherwise, but are taken as open shells only where all four functionals prefer that by 8 kJ/mol or more, since exact exchange favours it. Other singlet molecules are restricted and untested. r²SCAN has no exact exchange, and usually puts barriers too low. Spin–orbit coupling is left out, but for the levels of free O, OH and halogen atoms, which are from separate first-order PBE0 runs in our DFT code.", "CCSD(T)": "On restricted Hartree–Fock orbitals with a frozen core, in def2-TZVPP, plus MP2's change on going to def2-QZVPP. It isn't extrapolated to a complete basis. Transition metals' outer s and p shells, and the d shells of Ga to Br and In to I, are correlated in these valence bases with no counterpoise correction, which overbinds their saddles and complexes (by up to 26 kJ/mol, or 39%, in a few tests in MP2).", "thermal_terms": "Ideal gases at 1 bar, of rigid rotors with unscaled harmonic vibrations, each in one conformer. The entropy of modes under about 100 cm⁻¹ is damped by Grimme's formula. All the methods share these terms.", "rates": "Transition-state theory from the free reactants over each saddle, with Eckart's tunnelling. That is in series with their meeting, as hard spheres 5 Å across, and with the products' parting, by detailed balance with such a meeting (or for a single product, with its falling apart at kT/h). They're forward rates, in the limit of high pressure, with any complex in a steady state. An error of 10 kJ/mol changes one eightfold at 300 °C. The shared entropies' error can be tenfold too, and isn't in the spread."}, "known_errors": ["Against measurements on small molecules, ωB97M-V missed three of our five marks. Its reaction enthalpies are off by 7 kJ/mol on average (8%) in 27 cases with no transition metal, which passed, and by 20 (24%) in 14 with one, which missed. Its 16 rates of abstraction are off threefold on average, which passed. Its 12 other rates are off twentyfold, and their changes between like cases by 106%, which missed. The worst are its only two of transition metals: Ti(NMe2)4 with NH3 is ten million times too slow, for no known reason, and Fe(CO)4 with H2, which changes spin, 20,000 times too fast. Its 20 activation energies are off by 7 kJ/mol (42%), which missed. In that order CCSD(T), which lacks that Ti case, is off by 6%, 16%, elevenfold, eightfold and 21%. Four more cases have no calculated rate. Nearly all the rates are of silanes and germanes, and none is of Mo, W, Ru, Rh or Ir, nor of an exchange between centres, a silylation, an addition to an oxo or a transfer of O.", "In 47 random cases with a rate, most of them small, a separate search from other random starts gave one over ten times higher in 1 (2%), by 300,000 times, and over ten times lower in 2.", "DFT refines only the potential's lowest saddle for a stage, unless that fails. "], "molecules": {"Ni(CH2CHCH2)Cp": {"spin": "singlet", "reacting_bonds": ["Ni–C 1.94 Å, order 0.55; summed over that group's 3 donor atoms, 1.96"], "charges_e": ["Ni +0.10"], "dipole_D": 0.98, "symmetry_number": 1}, "TiCl4": {"spin": "singlet", "reacting_bonds": ["Ti–Cl 2.16 Å, order 1.20"], "dipole_D": 0.0, "symmetry_number": 12}, "NiCpCl": {"spin": "triplet", "reacting_bonds": ["Ni–Cl 2.10 Å, order 1.02"], "charges_e": ["Ni +0.26"], "dipole_D": 4.03, "symmetry_number": 5}, "Ti(CH2CHCH2)Cl3": {"spin": "singlet", "reacting_bonds": ["Ti–C 2.15 Å, order 0.83; summed over that group's 3 donor atoms, 1.73"], "dipole_D": 4.35, "symmetry_number": 1}}, "reaction_enthalpy_at_298_K_kJ_mol": {"ωB97M-V": 44.8, "PW6B95-D3(BJ)": 46.2, "PBE0-D3(BJ)": 47.4, "r²SCAN-D4": 96.0, "CCSD(T)": 104.5, "range": "59.7 kJ/mol, 88% of their mean size", "signs": "agree"}, "of_which_zero_point_kJ_mol": -3.2, "reaction_entropy_at_298_K_J_mol_K": 37.5, "ωB97M-V_reaction_free_energy_at_1_bar_kJ_mol": {"100 °C": 31.3, "200 °C": 28.4, "300 °C": 25.5, "400 °C": 22.8}, "paths": [{"whole_spin": "singlet", "tries": 72, "path": "The lowest found. A lower one may exist.", "stages": [{"saddle_between": "the reactants' complex and an intermediate with both the old and the new bonds, by descents in DFT", "imaginary_mode_cm-1": "114i", "enthalpy_over_the_free_reactants_at_298_K_kJ_mol": {"ωB97M-V": 47.1, "PW6B95-D3(BJ)": 28.3, "PBE0-D3(BJ)": 35.4, "r²SCAN-D4": 54.2, "range": "25.9 kJ/mol, 63% of their mean size", "signs": "agree"}, "of_which_zero_point_kJ_mol": 1.0, "entropy_at_298_K_J_mol_K": -174.3, "parting": ["Ni–C 2.04 Å, order 0.44; summed over that group's 3 donor atoms, 1.37", "Ti–Cl 2.34 Å, order 0.76"], "forming": ["Ni–Cl 2.44 Å, order 0.44", "Ti–C 2.38 Å, order 0.56; summed over that group's 3 donor atoms, 0.59"], "other_bonds_between_the_two": ["Ni–Ti 2.74 Å, order 0.24"], "charge_on_the_first_reactants_atoms_e": 0.28, "spin_on_them": -0.06, "structure_Å": "Ni 0.00 0.00 0.00; C -1.50 -1.50 0.73; H -1.05 -2.39 0.29; H -1.72 -1.53 1.80; C -1.99 -0.47 -0.04; H -2.56 0.32 0.45; C -1.64 -0.27 -1.45; H -2.21 0.53 -1.93; H -1.64 -1.21 -2.03; C 1.95 0.74 0.65; H 2.87 0.22 0.39; C 1.29 1.71 -0.18; H 1.67 2.13 -1.10; C 0.11 2.14 0.51; H -0.61 2.88 0.14; C 0.02 1.41 1.71; H -0.79 1.47 2.44; C 1.15 0.52 1.79; H 1.35 -0.18 2.59; Ti 0.35 0.01 -2.72; Cl 2.46 0.49 -3.15; Cl 1.03 -1.75 -1.34; Cl -0.41 2.07 -3.11; Cl -0.33 -1.09 -4.47"}, {"no_saddle_in_DFT": "On the potential the free products can fall together into an intermediate with both the old and the new bonds with no barrier. ωB97X-D3(BJ) single points at 22 places on that approach, from +65 to -53 kJ/mol over those molecules in their lowest spins, rise by 7 kJ/mol, so there may be a barrier of up to about that, but a search from their top found no saddle of this reaction."}], "lowest_complexes_found": [{"what": "an intermediate with both the old and the new bonds", "enthalpy_over_the_free_reactants_at_298_K_kJ_mol": {"ωB97M-V": 2.9, "PW6B95-D3(BJ)": -0.4, "PBE0-D3(BJ)": 4.3, "r²SCAN-D4": 12.3, "range": "12.7 kJ/mol, of values near zero", "signs": "too near zero to tell"}, "entropy_at_298_K_J_mol_K": -181.8, "parting": ["Ni–C 2.04 Å, order 0.61; summed over that group's 3 donor atoms, 1.07", "Ti–Cl 2.44 Å, order 0.58"], "forming": ["Ni–Cl 2.21 Å, order 0.65", "Ti–C 2.15 Å, order 0.91; summed over that group's 3 donor atoms, 1.00"], "other_bonds_between_the_two": ["Ni–Ti 3.00 Å, order 0.14"], "charge_on_the_first_reactants_atoms_e": 0.29}]}, {"whole_spin": "triplet", "tries": 208, "path": "The lowest found, which DFT didn't confirm whole, so it has no rate. A lower one may exist.", "stages": [{"no_saddle_in_DFT": "The potential has one between the reactants' complex and an intermediate with both the old and the new bonds. DFT converged no saddle from it.", "electronic_energy_of_the_potentials_saddle_over_the_free_reactants_kJ_mol": {"ωB97M-V": 54.1, "PW6B95-D3(BJ)": 33.1, "PBE0-D3(BJ)": 39.2, "r²SCAN-D4": 51.2, "range": "21.0 kJ/mol, 47% of their mean size", "signs": "agree"}}, {"imaginary_mode_cm-1": "64i", "enthalpy_over_the_free_reactants_at_298_K_kJ_mol": {"ωB97M-V": 37.7, "PW6B95-D3(BJ)": 40.2, "PBE0-D3(BJ)": 40.9, "r²SCAN-D4": 83.9, "range": "46.2 kJ/mol, 91% of their mean size", "signs": "agree"}, "of_which_zero_point_kJ_mol": -0.8, "entropy_at_298_K_J_mol_K": -154.6, "parting": ["Ni–C 2.37 Å, order 0.30; summed over that group's 3 donor atoms, 0.53", "Ti–Cl 3.66 Å, order 0.07"], "forming": ["Ni–Cl 2.19 Å, order 0.85", "Ti–C 2.06 Å, order 1.06; summed over that group's 3 donor atoms, 1.10"], "charge_on_the_first_reactants_atoms_e": 0.27, "spin_on_them": 1.88, "structure_Å": "Ni 0.00 0.00 0.00; C -3.03 -0.98 0.15; H -2.85 -1.51 1.10; H -4.11 -0.95 -0.07; C -2.46 0.39 0.14; H -2.65 0.98 -0.77; C -1.81 0.99 1.17; H -1.66 0.48 2.12; H -1.51 2.04 1.10; C 1.51 -0.25 -1.56; H 1.86 -1.24 -1.86; C 0.38 0.43 -2.10; H -0.26 0.07 -2.91; C 0.25 1.67 -1.41; H -0.53 2.42 -1.58; C 1.26 1.73 -0.42; H 1.42 2.54 0.29; C 2.06 0.55 -0.53; H 2.90 0.28 0.11; Ti -2.54 -2.28 -1.36; Cl -0.57 -3.03 -1.90; Cl -3.89 -3.93 -0.96; Cl -3.25 -1.08 -3.03; Cl -0.05 -1.78 1.28"}]}], "rates": {"whole_spin": "singlet", "caution": "Some of these results are doubtful; see the notes after them.", "°C": [100, 200, 300, 400], "log10_rate_constant_cm3_per_molecule_and_s": {"ωB97M-V": [-22.2, -20.6, -19.6, -18.8], "PW6B95-D3(BJ)": [-19.5, -18.6, -17.9, -17.4], "PBE0-D3(BJ)": [-20.5, -19.3, -18.5, -17.9], "r²SCAN-D4": [-23.2, -21.4, -20.2, -19.4], "range": [3.7, 2.8, 2.3, 2.0]}, "ωB97M-V_log10_chance_per_collision": [-12.5, -11.1, -10.1, -9.3], "ωB97M-V_limited_at_300_°C_by": "a saddle", "ωB97M-V_tunnelling_factor_at_the_highest_saddle": [1.0, 1.0, 1.0, 1.0], "notes_on_the_results": {"caution": ["The triplet path has no rate, and may lie lower, so the real rate may be far higher than the one given."]}}, "doubts": ["Some of these results are doubtful; see the notes after them."], "notes_on_the_results": {"doubts": ["CCSD(T) is unsure for Ni(CH2CHCH2)Cp, whose T1 diagnostic is 0.048.", "The singlet saddle mixes spins (⟨S²⟩ is 0.93 in ωB97M-V, for 0), so one determinant describes it poorly, and nothing was projected out.", "On the potential the singlet saddle's descent towards the reactants stops in a strained form, about 40 kJ/mol over them. The way between the two wasn't sought, so the barrier may be higher.", "A stage of the singlet path has no saddle in DFT, and its rate takes that stage to be no bottleneck.", "DFT didn't confirm the potential's lowest saddle for a stage of the triplet path, so the one given is from its next, which was up to 39 kJ/mol higher.", "The rate is the singlet path's, which the products in their lowest spins can reach only by a change of spin. That crossing wasn't calculated, and can make it far slower, unless they can first form in that spin at little cost.", "The triplet path has no rate, and may lie lower, so the real rate may be far higher than the one given."]}, "run_times": ["search over shapes, conformers and spins, with the learned potential OrbMol-v2, 4 runs (5 to 19 atoms): 18 to 191 s each on 4 vCPUs (AMD EPYC, Intel Xeon).", "ωB97X-D3(BJ) relaxations and vibrations, and single points in four functionals, in PySCF, 4 runs (5 to 19 atoms): 186 to 1,217 s each on 8 vCPUs (AMD EPYC, Intel Xeon).", "search for a reaction's path, with the learned potential OrbMol-v2, 3 runs (24 atoms): 1,078 to 1,247 s each on 16 vCPUs (AMD EPYC).", "ωB97X-D3(BJ) saddle search and vibrations, and single points in four functionals, in PySCF, 2 runs (24 atoms): 37,124 to 45,782 s each on 16 vCPUs (AMD EPYC).", "ωB97X-D3(BJ) single points along a path, and a saddle search from its top, in PySCF (24 atoms): 26,659 s on 16 vCPUs (AMD EPYC).", "ωB97X-D3(BJ) relaxation of a complex, its vibrations, and single points in four functionals, in PySCF (24 atoms): 10,917 s on 16 vCPUs (AMD EPYC).", "a saddle search in PySCF, with no result as it passed its time limit: 60,004 s on 16 vCPUs (AMD EPYC).", "ωB97X-D3(BJ) saddle search and vibrations, and single points in four functionals, in PySCF (24 atoms): 40,113 s on 32 vCPUs (AMD EPYC).", "CCSD(T) in a triple-zeta basis, and MP2 in that and a quadruple-zeta one, in PySCF, 2 runs (12 to 19 atoms): 6,221 to 7,121 s each on 32 vCPUs (AMD EPYC).", "CCSD(T) in a triple-zeta basis, and MP2 in that and a quadruple-zeta one, in PySCF (5 atoms): 423 s on 8 vCPUs (AMD EPYC).", "CCSD(T) in a triple-zeta basis, and MP2 in that and a quadruple-zeta one, in PySCF (12 atoms): 2,716 s on 16 vCPUs (Intel Xeon)."]}